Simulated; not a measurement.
{"property": "local vibrational modes of a defect", "host": "hexagonal La₂O₃", "formula": "La2O3", "defect": "Si on a site of La", "symbol": "Si_La", "charge": "+1", "space_group_of_the_host": "P-3m1", "series": ["Local modes of an atom on a site of La in hexagonal La₂O₃", "Local modes of Si_La in hexagonal La₂O₃, by charge", "Local modes of Si_La(+1) across hosts"], "method": "Every value is calculated by DFT, and not measured, in the plane-wave PAW program VASP 6.6.1, and is in the meta-GGA r²SCAN unless it's under another method's name. The cell has 70 sites, on the lattice of r²SCAN in our DFT code, with one mean-value k-point, a cutoff of 500 eV and the PAW files La_GW, O_GW_new and Si. Its charge has a uniform background, and its forces no correction for that. Each run began with a rough one in PBEsol, from neutral atoms, whose mismatch in charge can set off a BRMIX warning there. The form and spin that it starts from were the lowest at this charge in HSE06, in a search of many sites, shapes and spins in our DFT code, on an earlier build, in which this charge is stable for some Fermi levels. That leaves out states whose carrier spreads into the host's bands. Such a search misses a lower form in about 4% of cases. r²SCAN relaxed that start, and moved the light atom (Si#1) by ±0.02 Å along three axes. The other force constants began as the perfect supercell's in r²SCAN, with guessed springs for new bonds. Those that a local mode needs were then calculated, by further moves along it, until at least 95% of it lay along calculated moves. That analysis is by our own code. To compare methods, the screened hybrid HSE06 and the GGAs PBEsol and RPBE were each set to relax the defect in that cell, and to move it there along the highest of those modes, up to three (only the highest of a degenerate set), allowing for a small change in their shape. All keep that one lattice. Each method's own would change its values. There is no dispersion term, spin–orbit coupling, temperature or zero-point expansion of the lattice.", "lab_check": "For modes of heavier atoms, r²SCAN passed a check against 45 measured lines in semiconductors, with none in an oxide. It found no mode for one. Its harmonic values of the rest were 2.0% off on average and 9% at worst, and its changes between defects in one host were 8% off, with the right sign in 269 of the 270 that were over 3%. HSE06 was about 2% off, and PBEsol and RPBE 3 to 4% too low. Over both H and heavier atoms, 45 isotope shifts were 4.6% off. Most of the measured lines were read in abstracts, reviews and tables, and no mode in a gap of the host's bands was among them.", "known_error": "In 95 defects in oxides, nitrides and other crystals with wide gaps, a cell of about twice this size changed local modes by 0.5% on average and 2.6% at most, but for one that relaxed otherwise. A 2×2×2 k-mesh changed those of about 120 defects by 0.2% on average and 3% at most. Harder PAW files at 950 eV changed 115 defects' modes by 0.5% on average and 7% at most. Moving every atom changed three defects' by at most 0.2%. A mode near a band's edge can count as local in one cell and not in another, and one can be missed if it's weakly localised, above all in a gap, or if it lies mostly on a displaced neighbour. Under 1,000 cm⁻¹ HSE06's values, which come from its forces, are now and then rough. ", "definitions": "A local mode here lies outside the perfect crystal's phonon bands (over 1% above their top, or in a gap and 2.5% clear of them), and has at least 30% of its kinetic energy on the light atoms and their neighbours. The defect's other atoms may have modes of their own, which are given apart, and only where they were calculated and lie over 2% above the bands. The point group is that of the atoms within about 3 Å of the defect, to 0.05 Å. Modes that it makes degenerate are given as one, at their mean, since the cell's shape and its k-points can split them, and can lower the point group too. Wavenumbers are harmonic unless they're called anharmonic, and are for each element's commonest isotope. Whether a mode shows in infrared absorption or Raman scattering isn't calculated. A light atom's force constants and own wavenumbers are with every other atom held, along its three principal axes, and aren't lines of a spectrum. Its quartiles are those of the wavenumbers among which its kinetic energy along that axis is shared once all atoms move. Inside the host's bands these are rough, since they rest mostly on the perfect crystal's force constants, and are no sharp lines. A small v is a vacancy.", "notes": ["In the run with a net spin of 2 μB the energy stopped changing before the density was self-consistent, so that energy is rough."], "structure_in_r²SCAN": {"shape": "One Si lies 0.88 Å from a 7-fold site of La, with 4 O at 1.65 to 1.68 Å.", "point_group": "within 0.15 Å of C3v", "atoms_Å": {"Si#1": "0.000 0.000 0.000", "O#2": "1.405 0.783 0.358", "O#3": "-0.023 -1.619 0.317", "O#4": "-1.395 0.818 0.335", "O#5": "0.000 0.017 -1.675"}, "largest_force_left_eV/Å": 0.006}, "electrons_in_r²SCAN": {"net_spin_μB": 0, "least_gap_within_one_spin_at_the_k_point_eV": 4.2, "energies_of_other_net_spins_above_it_unrelaxed_eV": {"2 μB": 4.26}}, "top_of_the_host's_phonon_bands_in_r²SCAN": "552 cm⁻¹, from the force constants of a perfect cell of 120 sites. Those lack the long-range field of the longest longitudinal optical waves, which may lie higher, or in a gap. Without that field a gap among the optical bands can also close, and a mode in it then isn't listed.", "local_modes": [{"r²SCAN_wavenumber_cm⁻¹": 863, "degeneracy": 2, "split_in_this_cell_into_cm⁻¹": [866, 860], "lies": "56% above the host's phonon bands", "shares_of_its_kinetic_energy": {"Si#1": 0.47, "O#2": 0.17, "O#3": 0.17, "O#4": 0.17}, "isotopes_in_r²SCAN": [{"change": "³⁰Si in place of ²⁸Si at Si#1", "wavenumber_cm⁻¹": 849, "shift_cm⁻¹": -13.6}], "by_method_cm⁻¹": {"r²SCAN": 866, "HSE06": 879, "PBEsol": 841, "RPBE": 840}, "methods'_range_as_%_of_their_mean": 4.5}, {"r²SCAN_wavenumber_cm⁻¹": 800, "degeneracy": 1, "lies": "45% above the host's phonon bands", "motion": "It's mostly a motion of other atoms, with under a tenth of its kinetic energy on Si#1.", "shares_of_its_kinetic_energy": {"O#5": 0.48, "O#4": 0.15, "O#2": 0.15, "O#3": 0.15, "Si#1": 0.06}, "moves_for_a_longest_of_1": {"Si#1": "0.00 -0.01 0.27", "O#2": "0.46 0.27 0.14", "O#3": "-0.01 -0.53 0.13", "O#4": "-0.47 0.27 0.14", "O#5": "0.01 0.01 -1.00"}, "changes_of_bonds_with_those_moves": {"Si#1–O#2": 0.5, "Si#1–O#3": 0.49, "Si#1–O#4": 0.51, "Si#1–O#5": 1.27}, "isotopes_in_r²SCAN": [{"change": "³⁰Si in place of ²⁸Si at Si#1", "wavenumber_cm⁻¹": 799, "shift_cm⁻¹": -1.2}, {"change": "¹⁸O in place of ¹⁶O at O#5", "no_value": "It then mixes with other modes, or no longer counts as local."}], "by_method_cm⁻¹": {"r²SCAN": 800, "HSE06": 811, "PBEsol": 774, "RPBE": 774}, "methods'_range_as_%_of_their_mean": 4.8}, {"r²SCAN_wavenumber_cm⁻¹": 774, "degeneracy": 1, "lies": "40% above the host's phonon bands", "motion": "It mainly stretches O#5–Si#1.", "shares_of_its_kinetic_energy": {"Si#1": 0.36, "O#5": 0.17, "O#4": 0.16, "O#3": 0.15, "O#2": 0.14}, "moves_for_a_longest_of_1": {"Si#1": "-0.04 -0.01 1.00", "O#2": "-0.67 -0.38 -0.29", "O#3": "0.02 0.81 -0.28", "O#4": "0.72 -0.42 -0.29", "O#5": "0.00 0.01 -0.92"}, "changes_of_bonds_with_those_moves": {"Si#1–O#2": -0.99, "Si#1–O#3": -1.05, "Si#1–O#4": -1.1, "Si#1–O#5": 1.92}, "direction_of_Si#1's_move": "2° from the c axis", "isotopes_in_r²SCAN": [{"change": "³⁰Si in place of ²⁸Si at Si#1", "wavenumber_cm⁻¹": 765, "shift_cm⁻¹": -9.6}], "by_method_cm⁻¹": {"r²SCAN": 774, "HSE06": 787, "PBEsol": 751, "RPBE": 750}, "methods'_range_as_%_of_their_mean": 4.8}], "light_atoms_in_r²SCAN": [{"atom": "Si#1", "neighbours_Å": {"O#2": 1.648, "O#3": 1.65, "O#4": 1.652, "O#5": 1.676}, "principal_axes": [{"axis": "-0.70 -0.72 -0.03", "force_constant_eV/Å²": 43.2, "own_wavenumber_cm⁻¹": 648, "quartiles_cm⁻¹": [270, 550, 870]}, {"axis": "-0.72 0.70 -0.01", "force_constant_eV/Å²": 42.7, "own_wavenumber_cm⁻¹": 644, "quartiles_cm⁻¹": [280, 550, 860]}, {"axis": "-0.03 -0.02 1.00", "force_constant_eV/Å²": 33.9, "own_wavenumber_cm⁻¹": 574, "quartiles_cm⁻¹": [270, 490, 770]}]}], "bonds_by_method_Å": {"mean from Si#1 to O#2, O#3, O#4 and O#5": {"r²SCAN": 1.656, "HSE06": 1.653, "PBEsol": 1.668, "RPBE": 1.67}}, "host_crystal": {"primitive_cell_Å": ["3.9352 0.0000 0.0000", "-1.9676 3.4080 0.0000", "0.0000 0.0000 6.1270"], "supercell_matrices": {"70 sites": [[2, -1, 0], [-1, -3, -1], [1, 3, -1]]}}, "run_times": ["r²SCAN relaxation, force constants and local modes, in VASP, in the small cell (70 atoms): 13,863 s on 16 vCPUs (AMD EPYC).", "HSE06 relaxation and displacements, in VASP, in the small cell (70 atoms): 8,521 s on 32 vCPUs (Intel Xeon).", "PBEsol relaxation and displacements, in VASP, in the small cell (70 atoms): 2,933 s on 16 vCPUs (Intel Xeon).", "RPBE relaxation and displacements, in VASP, in the small cell (70 atoms): 2,399 s on 16 vCPUs (AMD EPYC).", "r²SCAN single point at another spin, in VASP, in the small cell (70 atoms): 704 s on 16 vCPUs (Intel Xeon)."]}